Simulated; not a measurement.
{"property": "segregation of a dopant, solute or vacancy to a planar fault", "host": "Mo", "host_structure": "bcc", "fault": "top of the slip by 1/2[1 1 -1] on (1 1 2)", "guest": "Y on a site of Mo", "series": ["Guests on sites of Mo at the top of the slip by 1/2[1 1 -1] on (1 1 2) in bcc Mo"], "definition": "A segregation energy is that of the cell with the guest at a site, less that with it at the reference, 11.0 Å from the fault's middle. A negative one means that the fault binds the guest. The crystal has slipped by 0.43 of the vector, where its energy is highest, so a negative one lowers the barrier to slip.", "method": "r²SCAN, with plane waves and PAW, in a fixed periodic cell of 102 sites, in which the faults lie 22 Å apart and the guest 8.9 Å from its images. The learned potential PET-MAD, which knows no charge, relaxed 15 starts, with the guest or its neighbours pushed off each site. r²SCAN relaxed every atom, from each ideal site, keeping each start's symmetry, with each atomic plane's centre held sideways. The plane waves faded out smoothly about a cutoff of 450 eV, with Gaussian smearing of 0.2 eV, and energies are taken to zero width. It was relaxed on 4×4×1 k-points, and its energy is on 7×7×2. The DFT code's search for lower electronic states ran on each final structure, on the coarser mesh, and included magnetic ones. PBEsol and RPBE repeated the main sites as single points on r²SCAN's structures, at 300 and 300 eV. The structures were scaled by 0.993 for PBEsol and 1.008 for RPBE, which brings the pure host to that functional's own volume. There is no spin–orbit coupling, and no vibration or temperature. Neighbours are listed out to 3.33 Å, or to 1.22 times the nearest one's distance if that is more.", "known_errors": "These segregation energies haven't been checked against measurements. Wider or longer cells, or denser k-meshes, moved the energies of ten substitutional solutes in nonmagnetic elemental metals by 0.005 eV (5%) on average, and at most by 0.02. Larger cells weren't tried in compounds. A search with three times the starts and no symmetry changed one of 13 cases drawn at random, none of them an interstitial, by over 0.01 eV. That was Ni in TiN, by 0.06, which can leave its site in several directions. A metal's expansion is an estimate, corrected by the finer mesh's stress and a guessed stiffness, and can differ by 0.05 Å from its relaxed structure's.", "segregation_energy_on_the_site_nearest_the_fault's_middle_eV": {"r2SCAN": -0.996, "PBEsol": -0.83, "RPBE": -0.865}, "agreement": "The methods agree on the sign. They span 0.166, or 19% of their mean size.", "sites": [{"height_ang": -0.75, "segregation_energy_eV": {"r2SCAN": -0.996, "PBEsol": -0.83, "RPBE": -0.865}, "r2SCAN": {"without_the_guest": {"neighbours_ang": "2 Mo at 2.701, 3 Mo at 2.724, 2 Mo at 2.729, 1 Mo at 2.857, 3 Mo at 3.147", "bader_charge_e": -0.03}, "neighbours_ang": "2 Mo at 2.818, 1 Mo at 2.858, 2 Mo at 2.884, 1 Mo at 2.901, 1 Mo at 2.991, 1 Mo at 2.996, 2 Mo at 3.236, 1 Mo at 3.281, 1 Mo at 3.357", "move_off_the_site_ang": 0.15, "bader_charge_e": 1.31, "segregation_on_the_coarser_mesh_eV": -1.004}}, {"height_ang": -2.03, "segregation_energy_eV": {"r2SCAN": -0.386, "PBEsol": -0.293, "RPBE": -0.323}, "r2SCAN": {"without_the_guest": {"neighbours_ang": "1 Mo at 2.715, 4 Mo at 2.727, 2 Mo at 2.730, 1 Mo at 2.857, 1 Mo at 3.139, 4 Mo at 3.150", "bader_charge_e": 0.02}, "neighbours_ang": "1 Mo at 2.813, 2 Mo at 2.851, 4 Mo at 2.861, 1 Mo at 2.903, 2 Mo at 3.157, 2 Mo at 3.236, 1 Mo at 3.240, 1 Mo at 3.396", "move_off_the_site_ang": 0.12, "bader_charge_e": 1.27, "segregation_on_the_coarser_mesh_eV": -0.399}}, {"height_ang": -3.32, "segregation_energy_eV": {"r2SCAN": 0.009}, "r2SCAN": {"without_the_guest": {"neighbours_ang": "1 Mo at 2.715, 3 Mo at 2.722, 4 Mo at 2.730, 1 Mo at 3.139, 3 Mo at 3.145, 2 Mo at 3.152", "bader_charge_e": 0.01}, "neighbours_ang": "1 Mo at 2.802, 3 Mo at 2.809, 2 Mo at 2.819, 2 Mo at 2.824, 4 Mo at 3.185, 1 Mo at 3.193, 1 Mo at 3.202", "move_off_the_site_ang": 0.02, "bader_charge_e": 1.23, "segregation_on_the_coarser_mesh_eV": -0.005}}, {"height_ang": -9.74, "segregation_energy_eV": {"r2SCAN": -0.025}, "r2SCAN": {"without_the_guest": {"neighbours_ang": "7 Mo at 2.728, 1 Mo at 2.732, 5 Mo at 3.150, 1 Mo at 3.154", "bader_charge_e": 0.0}, "neighbours_ang": "2 Mo at 2.806, 6 Mo at 2.816, 4 Mo at 3.186, 2 Mo at 3.196", "move_off_the_site_ang": 0.0, "bader_charge_e": 1.24, "segregation_on_the_coarser_mesh_eV": -0.045}}, {"height_ang": -11.03, "role": "the reference", "stands_at_eV": 0.0, "r2SCAN": {"without_the_guest": {"neighbours_ang": "8 Mo at 2.729, 6 Mo at 3.150", "bader_charge_e": 0.0}, "neighbours_ang": "2 Mo at 2.805, 6 Mo at 2.815, 4 Mo at 3.186, 2 Mo at 3.195", "move_off_the_site_ang": 0.0, "bader_charge_e": 1.23}}], "relaxation_volume_at_the_reference_from_the_cell's_pressure_r2SCAN_ang3": 7.6, "clean_fault_r2SCAN": {"energy_mJ_per_m2": 1591, "expansion_along_the_normal_ang": 0.18, "volume_for_each_site_ang3": 15.77}, "perfect_crystal_r2SCAN": {"space_group": "Im-3m (229)", "unstrained_cell_to_which_the_indices_refer": {"a_ang": 3.151, "b_ang": 3.151, "c_ang": 3.151, "alpha": 90.0, "beta": 90.0, "gamma": 90.0}, "bulk_modulus_at_fixed_shape_and_sites_GPa": 272}, "structures_r2SCAN": {"about": "The atoms are those nearest the guest, in Å from it, with z along the fault's normal.", "cell_ang": [[0.0, -8.912, 0.0], [8.186, 4.456, 0.0], [0.646, -2.228, 22.051]], "at_a_height_of_-0.75_ang": ["Y 0.000 0.000 0.000", "Mo -0.274 2.412 1.430", "Mo -0.275 -2.408 1.438", "Mo 0.651 0.002 2.783", "Mo -0.934 -2.288 -1.485", "Mo -0.933 2.290 -1.488", "Mo 0.928 -0.001 -2.748", "Mo -2.987 -0.001 -0.159", "Mo 2.992 0.004 -0.154", "Mo 1.851 -2.219 -1.454", "Mo 1.851 2.222 -1.453", "Mo -1.829 0.001 -2.724", "Mo -2.052 0.001 2.657", "Mo 2.464 -2.241 1.360", "Mo 2.470 2.243 1.361", "Mo -2.965 2.230 1.363", "Mo -2.970 -2.231 1.363", "Mo 3.367 0.001 2.628", "Mo 0.011 4.462 -0.209", "Mo -3.629 2.212 -1.449", "Mo -3.630 -2.210 -1.450", "Mo 3.676 0.002 -2.730", "Mo 0.004 -2.227 -4.012", "Mo 0.005 2.229 -4.013", "Mo -1.176 2.245 3.962", "Mo -1.177 -2.242 3.963", "Mo 1.574 -2.233 3.963", "Mo 1.575 2.234 3.964"], "at_the_reference": ["Y 0.000 0.000 0.000", "Mo 2.805 0.000 0.004", "Mo -2.805 0.000 -0.004", "Mo 0.936 -2.299 1.327", "Mo 0.924 0.000 -2.659", "Mo -0.924 0.000 2.659", "Mo -0.936 2.299 -1.327", "Mo 0.937 2.299 1.326", "Mo -0.937 -2.299 -1.326", "Mo 1.843 -2.247 -1.306", "Mo -1.843 2.247 1.306", "Mo 1.843 2.247 -1.305", "Mo -1.843 -2.247 1.305", "Mo 1.840 0.000 2.611", "Mo -1.840 0.000 -2.611", "Mo 0.000 -4.456 0.000", "Mo 3.636 -2.226 1.302", "Mo -3.636 2.226 -1.302", "Mo 3.636 2.227 1.302", "Mo -3.636 -2.227 -1.302", "Mo -3.643 0.000 2.587", "Mo 3.643 0.000 -2.587", "Mo -0.002 -2.237 -3.880", "Mo 0.002 2.237 3.880", "Mo -0.001 2.237 -3.880", "Mo 0.001 -2.237 3.880"]}, "run_times": ["r²SCAN relaxation of the perfect crystal, in the DFT code (1 atoms): 13 s on 8 vCPUs (AMD EPYC).", "r²SCAN single points of the perfect crystal, in the DFT code, in which at least one calculation stopped for want of memory (17 atoms): 650 s on 8 vCPUs (AMD EPYC).", "r²SCAN relaxations and single points along a slip, in the DFT code, 2 runs (17 atoms): 301 to 2,166 s each on 16 vCPUs (AMD EPYC).", "a search of a guest's sites and forms on the learned potential PET-MAD (102 atoms): 49 s on 16 vCPUs (AMD EPYC).", "r²SCAN runs of the wide cell without a guest, in the DFT code, 2 runs (102 atoms): 452 to 820 s each on 16 vCPUs (AMD EPYC, Intel Xeon).", "r²SCAN relaxation and single point of a guest at one site, in the DFT code, 5 runs (102 atoms): 1,381 to 2,993 s each on 16 vCPUs (AMD EPYC, Intel Xeon, Intel Xeon 6975P-C).", "PBEsol search for the perfect crystal's volume, in the DFT code (1 atoms): 5 s on 8 vCPUs (AMD EPYC).", "PBEsol single points on r²SCAN's structures, in the DFT code, 3 runs (102 atoms): 594 to 677 s each on 16 vCPUs (AMD EPYC 9755, Intel Xeon).", "RPBE search for the perfect crystal's volume, in the DFT code (1 atoms): 6 s on 8 vCPUs (AMD EPYC).", "RPBE single points on r²SCAN's structures, in the DFT code, 3 runs (102 atoms): 542 to 759 s each on 16 vCPUs (AMD EPYC 9755, Intel Xeon 6975P-C)."]}